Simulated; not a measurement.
{"series": "Core-level shifts of the host's atoms around an interstitial guest next to an interstitial O in monoclinic HfO₂", "what_changes": "the guest and the charge, and with them at times the shape or the kind of site", "about": "These values are gathered from the members' own records, and the series may have further members that aren't given here. A pair of members is compared in the methods that have both. The methods disagree on it if two put it in opposite orders, each by more than any stated margin, and it's otherwise too close to tell if one is within that margin. Signs are counted likewise. A percentage is null where the mean size is within the margin. Agreement between methods doesn't show that they're right.", "quantities": [{"quantity": "the Hf 4f shift of the defect's own Hf, or else of the one whose bonds it changes most, or if our count of bonds finds none, of the one within 5.5 Å that has the largest initial-state shift, against its own site in the perfect crystal (or, if it's on none, the mean of the sites), in eV", "methods_and_checks": ["Each is a ΔSCF shift in VASP, with a whole core hole, on r²SCAN's structure in a cell of 144 sites, and is positive for a higher binding energy. A small v is a vacancy. This method missed its lab check: r²SCAN's shifts of hosts' atoms were a mean 56% off those measured for the same bonds at surfaces, at interfaces and in films, mostly too large at charged defects and too small at neutral ones, and its shifts of guests were 89% off. That of Si–H in silicon had the wrong sign, and no metal's line was checked. In our tests on a few gas molecules, this PAW file for Hf, with its frozen core, made Hf 4f shifts from the HfO₂ molecule's line about 0.3 eV (19%) larger than all-electron ΔSCF's in PySCF."], "members": [{"member": "H_i–O_i(+1)", "note": "The Hf is on or near a site of its own, 2.1 Å from the nearest part of the defect, and has 8 O at 2.05 to 2.30 Å. The site of O that holds O and O is of kind 2 of 2, which has 3 Hf at 2.04 to 2.14 Å in the perfect crystal.", "r²SCAN": 0.43, "HSE06": 0.46, "PBEsol": 0.38}, {"member": "H_i–O_i(-1)", "note": "The Hf is on or near a site of its own, 2.2 Å from the nearest part of the defect, and has 8 O at 2.05 to 2.30 Å. A list of an atom's neighbours stops at twelve or fourteen, and may skip mere contacts, so more atoms can lie within its range of lengths. Another Hf's initial-state shift in r²SCAN is the other way, +0.16 eV against this one's -0.28.", "r²SCAN": -0.32, "HSE06": -0.34, "PBEsol": -0.32}], "agreement": {"margin": 0.1, "all methods": {"on_each_member's_sign": {"agree": 2, "disagree": 0}, "on_each_pair's_order": {"agree": 1, "disagree": 0}}, "HSE06 against r²SCAN": {"on_each_member's_sign": {"agree": 2, "disagree": 0}, "on_each_pair's_order": {"agree": 1, "disagree": 0}, "mean_difference": 0.005, "mean_absolute_difference_as_percent_of_the_mean_size": 6.7, "mean_absolute_difference_in_changes_between_members_as_percent_of_their_mean_size": 6.7}, "PBEsol against r²SCAN": {"on_each_member's_sign": {"agree": 2, "disagree": 0}, "on_each_pair's_order": {"agree": 1, "disagree": 0}, "mean_difference": -0.025, "mean_absolute_difference_as_percent_of_the_mean_size": 6.7, "mean_absolute_difference_in_changes_between_members_as_percent_of_their_mean_size": 6.7}}}, {"quantity": "the O 1s shift of any O that is bonded to H, or else of the defect's own O, or else of the one whose bonds it changes most, or if our count of bonds finds none, of the one within 5.5 Å that has the largest initial-state shift, against its own site in the perfect crystal (or, if it's on none, the mean of the sites), in eV", "methods_and_checks": ["Each is a ΔSCF shift in VASP, with a whole core hole, on r²SCAN's structure in a cell of 144 sites, and is positive for a higher binding energy. A small v is a vacancy. This method missed its lab check: r²SCAN's shifts of hosts' atoms were a mean 56% off those measured for the same bonds at surfaces, at interfaces and in films, mostly too large at charged defects and too small at neutral ones, and its shifts of guests were 89% off. That of Si–H in silicon had the wrong sign, and no metal's line was checked."], "members": [{"member": "H_i–O_i(+1)", "note": "The O is on or near a site of its own, 1.0 Å from the nearest part of the defect, and has 1 H at 0.98 Å, 3 Hf at 2.19 to 2.30 Å and 2 O at 2.51 to 2.53 Å. The site of O that holds O and O is of kind 2 of 2, which has 3 Hf at 2.04 to 2.14 Å in the perfect crystal.", "r²SCAN": 2.34, "HSE06": 2.38, "PBEsol": 2.16}, {"member": "H_i–O_i(-1)", "note": "The O is part of the defect itself, on no site of O's own or sharing one, and has 1 H at 0.97 Å, 3 Hf at 2.17 to 2.37 Å and 6 O at 2.29 to 2.61 Å. A list of an atom's neighbours stops at twelve or fourteen, and may skip mere contacts, so more atoms can lie within its range of lengths. Another O shifts the other way, by -0.75 eV in r²SCAN.", "r²SCAN": 0.73, "HSE06": 0.71, "PBEsol": 0.64}], "agreement": {"margin": 0.1, "all methods": {"on_each_member's_sign": {"agree": 2, "disagree": 0}, "on_each_pair's_order": {"agree": 1, "disagree": 0}}, "HSE06 against r²SCAN": {"on_each_member's_sign": {"agree": 2, "disagree": 0}, "on_each_pair's_order": {"agree": 1, "disagree": 0}, "mean_difference": 0.01, "mean_absolute_difference_as_percent_of_the_mean_size": 2.0, "mean_absolute_difference_in_changes_between_members_as_percent_of_their_mean_size": 3.7}, "PBEsol against r²SCAN": {"on_each_member's_sign": {"agree": 2, "disagree": 0}, "on_each_pair's_order": {"agree": 1, "disagree": 0}, "mean_difference": -0.135, "mean_absolute_difference_as_percent_of_the_mean_size": 8.8, "mean_absolute_difference_in_changes_between_members_as_percent_of_their_mean_size": 5.6}}}]}